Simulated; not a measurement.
{"formula": "RaThSb2", "space_group": "R-3m", "property": "orbital make-up of the electronic states", "method": {"name": "r²SCAN+rVV10, with Löwdin's projections of the states", "program": "our DFT code", "known_error": "In our tests on 61 crystals, our DFT code and VASP agreed within 0.05 eV on a centre and 1 point on a share nine times in ten, but another choice of orbitals often changes a share by 10 to 60% of itself, and typically moves a centre by 0.1 eV, or by 0.3 for an early metal's d and 0.7 for a metal's p."}, "notes": ["Our DFT code projects the states on free atoms' orbitals, made orthogonal by Löwdin's method, and our own script averages over energy, so counts and shares are approximate.", "A shell's centre is the mean energy of the middle 80% of its filled states, over all its element's atoms, and its marks are the means around their 10% and 90% points. Its count includes its share of the bonds, so a formally empty shell has one too.", "Energies are from the valence-band top, and states are counted down to −12 eV, or −17 for Th 6d, Sb 5s and Sb 5p. A shell may have gaps between its marks, so its centre is a mean and needn't be a level. Weight in a distant band can pull a mark far out, and the centre too.", "The shares of the highest filled and the lowest empty state are means over any states that are degenerate with them. Those within 0.3 eV can differ, since a flatter band nearby can outweigh that state.", "In reality the 5f states of Th are much changed by spin–orbit coupling and by correlation, which are left out, so their figures are only a rough guide.", "The rest of the states lies in shells that aren't named, such as most elements' outer s, or in no orbital, as between the atoms. Most metals' empty p shells aren't projected on, so their neighbours' counts and shares take in part of that weight.", "The empty d shell of Ra is projected on for the shares, and not for the counts.", "The d shells of Ra and Th are wide enough to take in part of the neighbours' states, so their weight in the filled states can be too high.", "The f shell of Th is empty in the free atom, so its count is mixed in from other states, and its weight in the filled states depends much on the projection.", "r²SCAN puts the empty f levels of Th too low, so their share of the lowest empty states can be too high.", "The remaining notes are on the crystal's structure and ground state.", "Nearly all the compounds of Ra from which the hull is built are copies of like elements' compounds, so a missing competing phase is likelier than usual.", "With spin–orbit coupling a gap in r²SCAN+rVV10 is usually too narrow, so it needn't be nearer the real one than the gap without."], "caution": "The crystal's structure or ground state is in some doubt; see the notes after the results.", "values": {"filled_shells": {"Th 6d": {"electrons_per_atom": 2.5, "centre_eV": null, "lower_mark_eV": null, "upper_mark_eV": -0.9}, "Th 5f": {"electrons_per_atom": 0.5, "centre_eV": -0.85, "lower_mark_eV": -3.3, "upper_mark_eV": -0.3}, "Sb 5s": {"electrons_per_atom": 1.6, "centre_eV": -8.2, "lower_mark_eV": -8.8, "upper_mark_eV": -7.4}, "Sb 5p": {"electrons_per_atom": 4.2, "centre_eV": -1.42, "lower_mark_eV": -2.6, "upper_mark_eV": -0.5}}, "shares_within_0.3_eV_of_the_valence_band_top_percent": {"Sb 5p": 67, "Th 5f": 19, "Ra 6d": 6, "Th 6d": 5, "the rest": 3}, "shares_within_0.3_eV_of_the_conduction_band_bottom_percent": {"Th 6d": 45, "Ra 6d": 40, "Sb 5p": 8, "Th 5f": 4, "the rest": 4}, "shares_of_the_highest_filled_state_percent": {"Sb 5p": 71, "Th 5f": 27, "the rest": 2}, "shares_of_the_lowest_empty_state_percent": {"Th 6d": 49, "Ra 6d": 46, "Sb 5p": 2, "the rest": 3}}, "structure": {"cell": {"a": 4.709, "c": 24.386}, "sites": [["Ra", "3a", 0, 0, 0], ["Th", "3b", 0, 0, 0.5], ["Sb", "6c", 0, 0, 0.2368]], "relaxed_in": "r²SCAN+rVV10", "starting_structure": "a guess, made by putting other elements into another crystal's structure, with its cell estimated from like compounds, by learned potentials and a fit to DFT's volumes"}, "ground_state": {"method": "r²SCAN+rVV10", "program": "our DFT code", "energy_above_hull_meV_per_atom": 0, "magnetic_order": "none"}, "notes_on_the_results": {"notes": ["Part of Th 6d lies far down, among the s bands, which pull its lower mark down to −7.5 eV, and can pull its centre too, which comes out at −2.19 eV, so neither is given as a value.", "These states are calculated without spin–orbit coupling, which would split Sb 5p, Th 5f and Th 6d, and could mix or swap the make-up of the band edges.", "The remaining notes are on the crystal's structure and ground state.", "In r²SCAN+rVV10, a gap as narrow as this crystal's is often half the real one, or less."]}, "run_times": {"this_property": ["Our DFT code, r²SCAN+rVV10 single point with density of states, 2 runs (4 atoms, 7×7×7 k-mesh, 14×14×14 k-mesh for the density of states): 20 to 27 s each on 16 vCPUs (Intel Xeon).", "Of these, the runs added for the analysis of the shells (methods run: r²SCAN+rVV10) used 5.3 vCPU-minutes.", "Of these, the runs added for the analysis of the band edges (methods run: r²SCAN+rVV10) used 7.2 vCPU-minutes.", "A calculation may also rest on runs that weren't added for it."]}}